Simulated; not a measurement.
{"formula": "Ba2Zr6O13", "space_group": "C2/m", "property": "phonon spectrum", "method": {"name": "harmonic phonons by finite displacements in r²SCAN", "program": "Our DFT code for the forces and phonopy 4.13 for the interpolation, with our own scripts for the force constants and sums", "known_error": "In our tests of r²SCAN, 11 of 136 crystals with a measured structure had an imaginary mode, and in 7 crystals whose lowest mode was at 20i to 73i cm⁻¹, VASP's lay within 9 cm⁻¹ of it."}, "notes": ["The force constants are from frozen waves at 6 distinct wavevectors, on a superlattice that is at least 8 Å across.", "The electrons are smeared by 0.15 eV, which weakens any anomaly that comes from the Fermi surface.", "The zone's boundary is listed only where a wave doubles the cell.", "In a metal an imaginary mode can depend on the functional: in our test on a compound without moments, one of about 70i cm⁻¹ in r²SCAN was a real 75 in PBEsol.", "The k-points can move a metal's low modes far: in our tests a denser mesh raised one by half in one metal, and made a large imaginary one real in another.", "The dispersion's lines are in the reciprocal axes of the conventional cell, and run from Γ up to the wave that doubles the primitive cell. A point with * is interpolated, which is least sure for the lowest branches, and can make a real mode imaginary. On a superlattice under 10 Å across, a low mode with * can be off by half or more, as one was in our test of HfVGe.", "A negative frequency is an imaginary one.", "Wavevectors q are in the reciprocal axes of the conventional cell."], "caution": "Some of these results are doubtful; see the notes after them.", "structure": {"cell": {"a": 15.764, "b": 4.173, "c": 9.804, "beta": 96.97}, "sites": [["Ba", "4i", 0.4516, 0, 0.2163], ["Zr", "4i", 0.1207, 0, 0.1038], ["Zr", "4i", 0.1647, 0, 0.447], ["Zr", "4i", 0.2468, 0, 0.777], ["O", "2a", 0, 0, 0], ["O", "4i", 0.066, 0, 0.3022], ["O", "4i", 0.1286, 0, 0.6307], ["O", "4i", 0.169, 0, 0.9194], ["O", "4i", 0.2394, 0, 0.2571], ["O", "4i", 0.2999, 0, 0.5672], ["O", "4i", 0.3804, 0, 0.8783]], "relaxed_in": "r²SCAN", "starting_structure": "a guess, made by putting other elements into another crystal's structure, and relaxing or resizing it with learned potentials"}, "values": {"has_imaginary_modes": true, "most_imaginary_frequency_cm-1": -127, "most_imaginary_at": "q = (1/2, 1/2, 1/2)", "highest_frequency_cm-1": 754, "optical_frequencies_at_gamma_cm-1": [50, 56, 58, 65, 72, 94, 102, 108, 114, 114, 141, 147, 148, 160, 163, 169, 173, 189, 193, 199, 211, 219, 228, 232, 233, 236, 243, 244, 262, 267, 270, 278, 297, 314, 335, 359, 364, 370, 378, 397, 401, 414, 423, 427, 435, 461, 470, 477, 483, 541, 552, 560, 561, 563, 607, 614, 659, 684, 717, 754], "frequencies_at_zone_boundary_cm-1": {"q = (1/2, 1/2, 1/2)": [-127, -82, -71, 50, 52, 72, 73, 77, 84, 102, 109, 118, 130, 148, 149, 155, 159, 180, 180, 189, 193, 194, 200, 203, 209, 214, 221, 231, 240, 251, 260, 282, 300, 308, 311, 314, 319, 320, 345, 348, 374, 375, 379, 392, 395, 407, 418, 422, 431, 448, 513, 523, 537, 541, 556, 578, 588, 600, 631, 670, 672, 706, 714], "q = (1/2, 1/2, 0)": [-122, -89, -71, 49, 54, 73, 74, 79, 88, 102, 111, 113, 128, 139, 142, 145, 156, 181, 182, 186, 199, 202, 203, 204, 210, 211, 225, 238, 245, 246, 273, 277, 283, 290, 309, 323, 333, 333, 344, 345, 367, 369, 381, 388, 398, 409, 415, 419, 435, 450, 514, 523, 539, 543, 564, 565, 582, 593, 631, 677, 678, 705, 714], "q = (0, 0, 1/2)": [35, 44, 46, 50, 51, 67, 73, 77, 83, 85, 120, 129, 133, 139, 140, 142, 158, 163, 165, 171, 181, 188, 188, 212, 217, 229, 230, 238, 238, 244, 256, 261, 263, 268, 287, 291, 319, 338, 357, 370, 371, 377, 401, 405, 406, 413, 431, 447, 448, 477, 480, 489, 541, 551, 559, 560, 561, 618, 625, 655, 683, 715, 750], "q = (1, 0, 1/2)": [42, 48, 49, 55, 58, 61, 76, 79, 94, 97, 108, 111, 141, 144, 148, 148, 158, 171, 171, 173, 176, 187, 190, 194, 209, 231, 231, 233, 233, 247, 253, 263, 267, 278, 301, 303, 312, 319, 340, 357, 378, 386, 397, 401, 408, 420, 425, 444, 456, 477, 481, 498, 541, 551, 558, 560, 561, 630, 632, 664, 676, 725, 730], "q = (1, 0, 0)": [43, 48, 50, 52, 54, 59, 77, 84, 86, 101, 105, 109, 128, 140, 144, 148, 156, 164, 167, 172, 186, 186, 189, 211, 230, 231, 233, 233, 235, 247, 249, 257, 260, 269, 280, 307, 314, 320, 343, 357, 370, 383, 400, 401, 410, 421, 431, 438, 460, 472, 477, 510, 541, 552, 558, 560, 561, 616, 626, 670, 676, 729, 731]}, "dispersion_cm-1": {"(ζ, 0, 0)": {"ζ = 0": [0, 0, 0, 50, 56, 58, 65, 72, 94, 102, 108, 114, 114, 141, 147, 148, 160, 163, 169, 173, 189, 193, 199, 211, 219, 228, 232, 233, 236, 243, 244, 262, 267, 270, 278, 297, 314, 335, 359, 364, 370, 378, 397, 401, 414, 423, 427, 435, 461, 470, 477, 483, 541, 552, 560, 561, 563, 607, 614, 659, 684, 717, 754], "ζ = 1/2*": [28, 29, 49, 53, 55, 56, 63, 74, 94, 99, 106, 118, 122, 130, 146, 158, 159, 166, 166, 170, 181, 189, 203, 208, 224, 231, 232, 233, 234, 245, 246, 261, 264, 268, 280, 305, 309, 329, 350, 362, 369, 382, 397, 401, 415, 420, 428, 439, 455, 477, 477, 495, 541, 552, 560, 560, 561, 612, 619, 661, 682, 720, 746], "ζ = 1": [43, 48, 50, 52, 54, 59, 77, 84, 86, 101, 105, 109, 128, 140, 144, 148, 156, 164, 167, 172, 186, 186, 189, 211, 230, 231, 233, 233, 235, 247, 249, 257, 260, 269, 280, 307, 314, 320, 343, 357, 370, 383, 400, 401, 410, 421, 431, 438, 460, 472, 477, 510, 541, 552, 558, 560, 561, 616, 626, 670, 676, 729, 731]}, "(0, ζ, 0)": {"ζ = 0": [0, 0, 0, 50, 56, 58, 65, 72, 94, 102, 108, 114, 114, 141, 147, 148, 160, 163, 169, 173, 189, 193, 199, 211, 219, 228, 232, 233, 236, 243, 244, 262, 267, 270, 278, 297, 314, 335, 359, 364, 370, 378, 397, 401, 414, 423, 427, 435, 461, 470, 477, 483, 541, 552, 560, 561, 563, 607, 614, 659, 684, 717, 754], "ζ = 5/12*": [-122, -72, 19, 49, 56, 73, 75, 76, 87, 104, 114, 116, 124, 131, 143, 152, 155, 179, 184, 190, 190, 200, 201, 211, 211, 214, 228, 238, 239, 245, 270, 278, 283, 285, 309, 319, 327, 341, 347, 349, 361, 373, 375, 393, 395, 411, 411, 426, 436, 446, 514, 519, 535, 541, 567, 567, 583, 590, 629, 675, 676, 704, 718], "ζ = 1/2*": [-121, -93, -65, 49, 54, 73, 74, 77, 86, 103, 112, 116, 128, 135, 139, 147, 155, 179, 187, 189, 195, 200, 201, 208, 211, 212, 224, 238, 242, 247, 272, 277, 286, 288, 309, 323, 326, 339, 344, 344, 367, 369, 380, 392, 393, 409, 416, 421, 430, 451, 513, 524, 540, 541, 565, 565, 582, 593, 631, 677, 678, 705, 714], "ζ = 1": [43, 48, 50, 52, 54, 59, 77, 84, 86, 101, 105, 109, 128, 140, 144, 148, 156, 164, 167, 172, 186, 186, 189, 211, 230, 231, 233, 233, 235, 247, 249, 257, 260, 269, 280, 307, 314, 320, 343, 357, 370, 383, 400, 401, 410, 421, 431, 438, 460, 472, 477, 510, 541, 552, 558, 560, 561, 616, 626, 670, 676, 729, 731]}, "(0, 0, ζ)": {"ζ = 0": [0, 0, 0, 50, 56, 58, 65, 72, 94, 102, 108, 114, 114, 141, 147, 148, 160, 163, 169, 173, 189, 193, 199, 211, 219, 228, 232, 233, 236, 243, 244, 262, 267, 270, 278, 297, 314, 335, 359, 364, 370, 378, 397, 401, 414, 423, 427, 435, 461, 470, 477, 483, 541, 552, 560, 561, 563, 607, 614, 659, 684, 717, 754], "ζ = 1/4*": [22, 25, 42, 54, 55, 63, 67, 75, 92, 92, 95, 125, 128, 137, 146, 155, 159, 163, 167, 170, 179, 189, 205, 206, 219, 228, 231, 237, 239, 244, 245, 261, 268, 268, 284, 297, 313, 336, 358, 367, 371, 377, 400, 401, 410, 419, 427, 443, 453, 477, 477, 486, 541, 552, 560, 561, 561, 612, 620, 656, 684, 715, 752], "ζ = 1/2": [35, 44, 46, 50, 51, 67, 73, 77, 83, 85, 120, 129, 133, 139, 140, 142, 158, 163, 165, 171, 181, 188, 188, 212, 217, 229, 230, 238, 238, 244, 256, 261, 263, 268, 287, 291, 319, 338, 357, 370, 371, 377, 401, 405, 406, 413, 431, 447, 448, 477, 480, 489, 541, 551, 559, 560, 561, 618, 625, 655, 683, 715, 750]}}, "density_of_states": {"bin_width_cm-1": 40, "percent_of_modes": [1, 9, 6, 8, 10, 10, 6, 6, 5, 7, 7, 3, 2, 5, 4, 2, 3, 2, 1], "percent_imaginary": 2.1}, "mean_frequency_cm-1": null, "zero_point_energy_meV_per_atom": null, "vibrational_entropy_J_per_K_mol_atoms": null, "isochoric_heat_capacity_J_per_K_mol_atoms": null}, "ground_state": {"method": "r²SCAN", "program": "our DFT code", "energy_above_hull_meV_per_atom": 128, "magnetic_order": "none"}, "notes_on_the_results": {"notes": ["The imaginary modes weren't calculated again with more k-points, although too few can make one where the bands are steep.", "There are imaginary modes at 2 of the 6 wavevectors that were calculated. The lowest calculated mode is 127i cm⁻¹ at q = (1/2, 1/2, 1/2). It has 73% of its kinetic energy on Zr and 26% on O. O moves furthest. So the crystal, as calculated, would distort at 0 K, unless zero-point motion prevents it. Heat can make such a structure stable, which harmonic phonons can't show.", "The sums over the modes don't count as values, since they need every mode to be real. With every imaginary mode, which is 2.1% of all, taken as a real one of the same size, the sums over the zone give a mean frequency of 307 cm⁻¹, a zero-point energy of 57.1 meV per atom, and at 298 K an entropy of 23.7 and a heat capacity of 20.2 J/(K·mol of atoms). The lowest gap in the spectrum runs from 632 to 654 cm⁻¹.", "It's calculated as a metal, without LO–TO splitting, so if the real crystal has a gap, the top of each band of modes may be too low.", "The remaining notes are on the crystal's structure and ground state.", "The ground state's Fermi level lies about 1.2 eV above a gap of about 3.5 eV, with 2 electrons between them for every 21 atoms."]}, "run_times": {"this_property": ["Our DFT code, r²SCAN single point, 177 runs: from 18 s (21 atoms, 168 k-points) to 66 s (42 atoms, 84 k-points) on 16 vCPUs (AMD EPYC), summing to 2.2 h.", "phonopy, phonon spectrum and thermal properties from given force constants (21 atoms): 3 s on 4 vCPUs (AMD EPYC).", "phonopy, phonon density of states from given force constants (21 atoms): 2 s on 4 vCPUs (AMD EPYC).", "phonopy, phonon dispersion from given force constants (21 atoms): 2 s on 4 vCPUs (AMD EPYC).", "Together these used 35 vCPU-hours."]}}